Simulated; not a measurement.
{"material": "R-3 ZnGeO₃(0001) on Fd-3m C(111)", "family": "junctions of semiconductors and insulators", "design": {"substrate": "C", "film": "ZnGeO3", "fit": 1}, "method": "One abrupt interface between two stoichiometric slabs in vacuum, at 0 K, with the film strained to the substrate. Indices are on the axes of each space group's standard setting. Each crystal was relaxed beforehand in r²SCAN+rVV10 in VASP. The learned potential PET-MAD ranked its faces and endings, and with D3 chose the arrangement, and but for magnetic metals and some other magnets set the film's thinning and inner displacements and each slab's far face, which DFT holds as they are. r²SCAN+rVV10 in our DFT code (PAW, 480 eV, dipole correction) relaxed up to 6 Å on each side of the interface, and the same atoms of each slab alone, for up to three pairs of endings. The values are those of the pair with the highest work of separation less the cost of its two cuts, which is the potential's less what the bare slabs gain in DFT. That pair's bare substrate is then looked up in a table, made once beforehand, of the slabs that this library's calculations relaxed for the same cut of that face. The lowest in the same cell and on the same k-mesh is taken, unless one on another mesh, or in a smaller cell that tiles this one, is clearly lower. Any with more paired anions is passed over. The table's slab is run as it stands, in this cell and on this k-mesh, and here it's 2.31 J/m² lower than the search's own. So the work of separation, the substrate's bare levels and the dipole are that slab's. The bare film is the search's own, and may not be its lowest. The film is then joined to that slab again, as it is wherever under 0.5 J/m² of work is left, or under 1.1 where only the bare slab has rebuilt diamond's (111) face. On that build the new cell ends 1.37 J/m² below the first, so it's reported, and its positions from the learned potential are that placing's. The single points of both bare slabs are then that build's too, as are the bulk runs that line the slabs up. HSE06's edges are from an earlier build, and keep the places that they have there against the middle of r²SCAN+rVV10's gap. Band edges are those of the unstrained bulk crystals in HSE06, plus any spin–orbit shift, lined up by the atoms' potentials in each slab's middle, and followed to the interface along any field there. The spin–orbit shifts of ZnGeO₃ are from r²SCAN in VASP.", "check_against_measurements": {"summary": "The valence offsets were compared with published measurements on 103 pairs, whatever face was measured, and the conduction offsets on 40, many of them derived from measured gaps. They were 0.91 and 0.93 eV off (root mean square). Half of the valence offsets were within 0.38 eV, but 19 missed by over 1 eV, and the worst by 3.9 eV. Sorted afterwards, those with a face that is said to be made neutral by a partly filled plane, or with a warning of a field, did no better than predicting no change, and those with a gap of over 6 eV were about 1.2 eV off. The work and the dipole are unchecked. About a fifth of the library was added after this comparison: most of its magnets, ordered alloys and semimetals, every crystal of over 24 atoms, and those with Pr, Nd or a noble gas.", "properties": {"valence offset": {"bar": "missed, with a mean error in a change of 0.92 eV, against a bar of 0.35 and 1.76 for predicting no change", "least_change_taken_as_resolved": "0.95 eV"}, "conduction offset": {"bar": "missed, with a mean error in a change of 0.70 eV, against a bar of 0.35 and 1.42 for predicting no change", "least_change_taken_as_resolved": "0.95 eV"}}}, "known_limit": "Our DFT code often warns that a k-mesh, which is shifted off Γ, lacks the crystal's symmetry. For 107 bulk crystals with that warning, the HSE06 gaps were within 0.1 eV of VASP's. Its effect on the slabs is untested.", "warnings": ["Nothing tests how far the two crystals would react in time, or whether this interface could be grown. Other faces, endings or oxygen contents can give very different values."], "caution": "Some of these results are doubtful; see the notes after them.", "substrate": {"formula": "C", "space_group": "Fd-3m", "lattice_lengths_A": [3.559, 3.559, 3.559], "face": "(111)", "cells_in_the_ending": 1, "outer_planes_before_relaxing": "C, C at 0.5 Å, C at 2.1 Å, C at 2.6 Å", "hse06_gap_eV": 5.3, "r2scan_rvv10_gap_without_spin_orbit_coupling_eV": 4.33, "spin_orbit_coupling_included": false, "bare_ionisation_energy_eV": null, "bare_electron_affinity_eV": null}, "film": {"formula": "ZnGeO3", "space_group": "R-3", "lattice_lengths_A": [4.965, 4.965, 13.788], "face": "(0001)", "cells_in_the_ending": 1, "outer_planes_before_relaxing": "Zn, O₃ at 0.8 Å, Ge₂ at 1.8 Å, O₃ at 2.9 Å", "on_the_relaxed_bare_face": "each element's outermost atom lies at a depth of 0.0 Å for Zn, 0.2 Å for O and 1.2 Å for Ge", "note": "The lattice lengths are the unstrained crystal's, and the bare levels the strained film's.", "hse06_gap_eV": 4.44, "r2scan_rvv10_gap_without_spin_orbit_coupling_eV": 3.19, "spin_orbit_coupling_included": true, "bare_ionisation_energy_eV": null, "bare_electron_affinity_eV": null}, "fit": "1 cell of ZnGeO₃(0001) on 4 of C(111), with [2-1-10] along [10-1], in 21.9 Å² and 100 atoms; the film is strained by +1.4% and +1.4% in the plane and −0.9% along its normal", "values": {"valence_offset_eV": -0.39, "conduction_offset_eV": -1.25, "work_of_separation_J_per_m2": null, "shortest_distance_across_A": 2.45, "interface_dipole_eV": null, "alignment": "staggered (type II), with the lower conduction edge in ZnGeO₃ and the higher valence edge in C"}, "standard_errors": {}, "definitions": {"valence_offset_eV": "The film's valence edge less the substrate's.", "conduction_offset_eV": "The film's conduction edge less the substrate's.", "work_of_separation_J_per_m2": "The energy to part the interface into two relaxed slabs, with the film still strained.", "shortest_distance_across_A": "The shortest distance between an atom of the substrate and one of the film.", "interface_dipole_eV": "How far joining raises the film's levels against the substrate's, from where a common vacuum level puts them."}, "search": ["C ends, before relaxing and in one cell of its face, in C, C at 0.5 Å, C at 2.1 Å, C at 2.6 Å", "ZnGeO₃ ends, before relaxing and in one cell of its face, in Zn, O₃ at 0.8 Å, Ge₂ at 1.8 Å, O₃ at 2.9 Å", "the far face of C, away from the interface, is capped with hydrogen, which the count of atoms includes"], "other_endings": [], "bonding": "shortest distance across 2.45 Å (Zn–C, the film's atom first); contacts within 1.17 times their covalent radii and 0.7 Å of both atoms' shortest: none", "structure": {"cell_A": [[5.033, 0.0, 0.0], [-2.516, 4.359, 0.0], [0.0, 0.0, 46.08]], "symbols": "C C C C C C C C C C C C C C H C C C C C C C C C C C C C C H C C C C C C C C C C C C C C H C C C C C C C C C C C C C C H Zn O O O Ge Ge O O O Zn Zn O O O Ge Ge O O O Zn Zn O O O Ge Ge O O O Zn Zn O O O Ge Ge O O O Zn", "substrate_atoms": 60, "positions_from_the_learned_potential_A": [[1.26, 0.73, 7.65], [0.0, 1.45, 8.14], [0.0, 1.45, 9.68], [-2.52, 4.36, 10.19], [0.0, 0.0, 11.73], [1.26, 0.73, 12.24], [1.26, 0.73, 13.78], [0.0, 1.45, 14.3], [0.0, 1.45, 15.84], [0.0, 0.0, 16.35], [-0.0, 0.0, 17.99], [1.26, 0.78, 18.43], [1.25, 1.34, 19.95], [-0.0, 2.25, 19.95], [1.26, 0.73, 6.55], [0.0, 2.91, 7.65], [-1.26, 3.63, 8.14], [-1.26, 3.63, 9.68], [-1.26, 2.18, 10.19], [-1.26, 2.18, 11.73], [0.0, 2.91, 12.24], [0.0, 2.91, 13.78], [-1.26, 3.63, 14.3], [-1.26, 3.63, 15.84], [-1.26, 2.18, 16.35], [-1.26, 2.18, 17.83], [-0.0, 2.83, 18.41], [-0.0, 3.63, 20.65], [-1.26, 4.32, 20.65], [0.0, 2.91, 6.55], [3.78, 0.73, 7.65], [2.52, 1.45, 8.14], [2.52, 1.45, 9.68], [0.0, 4.36, 10.19], [2.52, 0.0, 11.73], [3.77, 0.73, 12.24], [3.77, 0.73, 13.78], [2.52, 1.45, 14.3], [2.52, 1.45, 15.84], [2.52, 0.0, 16.35], [2.52, 0.0, 17.99], [3.77, 0.78, 18.43], [3.77, 1.34, 19.95], [2.51, 2.25, 19.94], [3.78, 0.73, 6.55], [2.52, 2.91, 7.65], [1.26, 3.63, 8.14], [1.26, 3.63, 9.68], [1.26, 2.18, 10.19], [1.26, 2.18, 11.73], [2.52, 2.91, 12.24], [2.52, 2.91, 13.78], [1.26, 3.63, 14.3], [1.26, 3.63, 15.84], [1.26, 2.18, 16.35], [1.26, 2.18, 17.83], [2.52, 2.83, 18.4], [2.51, 3.63, 20.64], [1.25, 4.32, 20.65], [2.52, 2.91, 6.55], [0.19, 3.79, 39.53], [2.06, 3.82, 39.28], [-0.73, 2.16, 39.28], [1.75, 1.05, 39.28], [2.7, 2.34, 38.34], [0.19, 0.89, 38.18], [-1.65, 3.74, 37.19], [3.58, 1.05, 37.19], [1.15, 2.22, 37.19], [0.19, 3.79, 36.4], [2.71, 2.34, 35.47], [-0.47, 2.41, 34.71], [1.84, 0.7, 34.71], [1.72, 3.92, 34.71], [0.19, 0.89, 33.81], [0.19, 3.8, 33.51], [0.85, 2.27, 32.61], [-1.45, 3.99, 32.61], [3.69, 0.77, 32.61], [2.71, 2.34, 31.87], [0.19, 0.89, 30.9], [2.05, 0.95, 30.16], [1.84, 3.61, 30.15], [-0.79, 2.46, 30.15], [0.19, 3.79, 29.26], [2.71, 2.34, 28.96], [3.36, 0.82, 28.06], [1.06, 2.53, 28.06], [-1.34, 3.67, 28.06], [0.19, 0.89, 27.3], [0.19, 3.8, 26.37], [2.03, 3.85, 25.58], [-0.69, 2.18, 25.58], [1.74, 1.01, 25.58], [2.71, 2.34, 24.59], [0.19, 0.89, 24.43], [-1.68, 3.77, 23.49], [3.62, 1.07, 23.49], [1.15, 2.19, 23.49], [0.19, 3.8, 23.24]], "relaxed_positions_A": [[1.26, 0.73, 7.65], [0.0, 1.45, 8.14], [0.0, 1.45, 9.68], [-2.52, 4.36, 10.19], [0.0, 0.0, 11.73], [1.26, 0.73, 12.24], [1.26, 0.73, 13.78], [0.0, 1.45, 14.3], [0.0, 1.45, 15.84], [0.0, 0.0, 16.35], [0.0, 0.01, 17.99], [1.26, 0.79, 18.43], [1.26, 1.35, 19.96], [0.01, 2.26, 19.94], [1.26, 0.73, 6.55], [0.0, 2.91, 7.65], [-1.26, 3.63, 8.14], [-1.26, 3.63, 9.68], [-1.26, 2.18, 10.19], [-1.26, 2.18, 11.73], [0.0, 2.91, 12.24], [0.0, 2.91, 13.78], [-1.26, 3.63, 14.3], [-1.26, 3.63, 15.84], [-1.26, 2.18, 16.35], [-1.26, 2.19, 17.83], [0.0, 2.84, 18.4], [0.0, 3.64, 20.66], [-1.26, 4.33, 20.63], [0.0, 2.91, 6.55], [3.78, 0.73, 7.65], [2.52, 1.45, 8.14], [2.52, 1.45, 9.68], [0.0, 4.36, 10.19], [2.52, 0.0, 11.73], [3.77, 0.73, 12.24], [3.77, 0.73, 13.78], [2.52, 1.45, 14.3], [2.52, 1.45, 15.84], [2.52, 0.0, 16.35], [2.52, 0.01, 17.99], [3.78, 0.79, 18.43], [3.79, 1.35, 19.96], [2.52, 2.25, 19.95], [3.78, 0.73, 6.55], [2.52, 2.91, 7.65], [1.26, 3.63, 8.14], [1.26, 3.63, 9.68], [1.26, 2.18, 10.19], [1.26, 2.18, 11.73], [2.52, 2.91, 12.24], [2.52, 2.91, 13.78], [1.26, 3.63, 14.3], [1.26, 3.63, 15.84], [1.26, 2.18, 16.35], [1.26, 2.18, 17.83], [2.51, 2.84, 18.4], [2.52, 3.64, 20.63], [1.27, 4.33, 20.62], [2.52, 2.91, 6.55], [0.11, 3.74, 39.51], [1.99, 3.76, 39.26], [-0.8, 2.1, 39.26], [1.67, 0.99, 39.26], [2.63, 2.29, 38.32], [0.11, 0.83, 38.16], [-1.73, 3.69, 37.17], [3.51, 1.0, 37.17], [1.08, 2.17, 37.17], [0.11, 3.74, 36.38], [2.63, 2.29, 35.45], [-0.54, 2.35, 34.69], [1.76, 0.65, 34.69], [1.65, 3.86, 34.69], [0.12, 0.83, 33.79], [0.12, 3.74, 33.49], [0.77, 2.22, 32.6], [-1.53, 3.93, 32.59], [3.62, 0.71, 32.6], [2.63, 2.29, 31.85], [0.12, 0.83, 30.88], [1.97, 0.9, 30.14], [1.76, 3.55, 30.14], [-0.87, 2.41, 30.14], [0.12, 3.74, 29.24], [2.63, 2.29, 28.94], [3.29, 0.77, 28.04], [0.99, 2.48, 28.04], [-1.41, 3.62, 28.04], [0.11, 0.83, 27.3], [0.12, 3.72, 26.33], [1.96, 3.77, 25.57], [-0.75, 2.09, 25.57], [1.67, 0.94, 25.57], [2.64, 2.27, 24.59], [0.12, 0.81, 24.43], [-1.74, 3.68, 23.51], [3.55, 1.0, 23.48], [1.08, 2.1, 23.46], [0.13, 3.71, 23.1]], "largest_force_eV_per_A": 0.175}, "notes_on_the_results": {"warnings": ["Alone, the slab of C has states deep in its gap, as a face that isn't fully reconstructed does. Its bare levels, the dipole and the work may therefore be far from a real surface's, and so may the line-up where the crystals hardly bond.", "The comparison with measurements had each search's own bare slabs and joined cell, so it doesn't test a work that is found this way."], "why_null": "Values of bare_ionisation_energy_eV, bare_electron_affinity_eV, work_of_separation_J_per_m2 and interface_dipole_eV that aren't known to be sound are left out."}, "run_times": ["structure search with the learned potential PET-MAD and D3 (100 atoms): 270 s on 16 vCPUs (AMD EPYC).", "r²SCAN+rVV10 potentials and edges of a bulk crystal in our DFT code, 2 runs (2 to 10 atoms): 5 to 7 s each on 16 vCPUs (AMD EPYC).", "HSE06 band edges of a bulk crystal in our DFT code, 2 runs (2 to 10 atoms): 4 to 26 s each on 16 vCPUs (AMD EPYC, Intel Xeon).", "r²SCAN+rVV10 relaxation of a slab in our DFT code, 3 runs (40 to 100 atoms): 15 to 424 s each on 16 vCPUs (AMD EPYC).", "r²SCAN+rVV10 single point of a slab in our DFT code, 3 runs (40 to 100 atoms): 18 to 59 s each on 16 vCPUs (AMD EPYC).", "r²SCAN+rVV10 single point of the table's slab in our DFT code (60 atoms): 30 s on 16 vCPUs (AMD EPYC).", "r²SCAN+rVV10 single point of a slab in our DFT code, 2 runs (100 atoms): 52 to 91 s each on 16 vCPUs (AMD EPYC, Intel Xeon).", "r²SCAN+rVV10 single point of a slab in our DFT code, 2 runs (40 to 60 atoms): 21 to 72 s each on 8 vCPUs (AMD EPYC, Intel Xeon).", "potentials and band edges of a bulk crystal in our DFT code, in r²SCAN+rVV10, 2 runs (2 to 10 atoms): 4 to 12 s each on 16 vCPUs (Intel Xeon).", "search of a film's placings with the learned potential PET-MAD and D3 (100 atoms): 67 s on 16 vCPUs (AMD EPYC).", "r²SCAN+rVV10 relaxation of a slab in our DFT code (100 atoms): 956 s on 16 vCPUs (Intel Xeon).", "HSE06 band edges of C, at listed points and over the zone, in our DFT code (2 atoms): 6 s on 16 vCPUs (AMD EPYC).", "HSE06 band edges of ZnGeO₃, at listed points and over the zone, in our DFT code (10 atoms): 15 s on 16 vCPUs (AMD EPYC)."]}